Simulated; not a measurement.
{"formula": "Sc3IrGa2Al3", "space_group": "P-62m", "property": "plasma frequency and Fermi velocity", "method": {"name": "r²SCAN", "program": "The DFT code and BoltzTraP2 26.3.1", "known_error": "In our tests on 28 metals, its plasma frequencies missed the measured ones by 13% in the median and were mostly too high, most of all in the magnets Fe and FeSn, at 1.7 and 2.6 times the measured."}, "notes": ["BoltzTraP2 interpolated the bands from 126 irreducible k-points. The sums over the Fermi surface are at 300 K, without spin–orbit coupling. The plasma frequency is Drude's, unscreened. All electrons are taken to have one mean free path λ, which isn't calculated. Correlations that make electrons heavier are left out."], "values": {"plasma_frequency_eV": 3.05, "rms_fermi_velocity_1e5_m_per_s": 4.33, "resistivity_times_mean_free_path_1e-16_ohm_m2": 24.5, "lowest_plasma_frequency_eV": 2.93, "highest_plasma_frequency_eV": 3.26, "resistivity_times_mean_free_path_along_best_axis_1e-16_ohm_m2": 22.2, "resistivity_times_mean_free_path_along_worst_axis_1e-16_ohm_m2": 25.8}, "structure": {"cell": {"a": 6.656, "c": 4.118}, "sites": [["Sc", "3f", 0.4191, 0, 0], ["Ir", "1a", 0, 0, 0], ["Ga", "2d", "1/3", "2/3", 0.5], ["Al", "3g", 0.7635, 0, 0.5]], "relaxed_in": "r²SCAN", "starting_structure": "a guess, made by putting other elements into another crystal's structure, and relaxing or resizing it with learned potentials"}, "ground_state": {"method": "r²SCAN", "program": "dft", "energy_above_hull_meV_per_atom": 0, "magnetic_order": "none"}, "notes_on_the_results": {"notes": ["The plasma frequency is 2.93 eV in the ab plane and 3.26 along c, with a root mean square of 3.05. On their own k-mesh, these sums have 0.33 states per eV and atom at the Fermi level.", "The resistivity times λ is 25.8 × 10⁻¹⁶ Ω m² in the ab plane and 22.2 along c, with a harmonic mean of 24.5."]}, "run_times": {"this_property": ["r²SCAN single point with band energies, 2 runs (9 atoms, 360 k-points): 16 s (bands at 48 k-points) and 16 s (bands at 126 k-points) on 4 vCPUs (AMD EPYC).", "r²SCAN single point with band energies (9 atoms, 360 k-points, bands at 320 k-points): 12 s on 16 vCPUs (AMD EPYC).", "BoltzTraP2, band interpolation and Boltzmann transport, 2 runs (9 atoms): 2 s (5 bands, 48 irreducible k-points) and 4 s (6 bands, 126 irreducible k-points) on 4 vCPUs (AMD EPYC).", "Together these used 5.7 vCPU-minutes."]}}